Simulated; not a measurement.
{"material": "Fd-3m YNi₂(100) on I4/mcm TlInSe₂(110)", "family": "metals on semiconductors and insulators", "design": {"substrate": "TlInSe2", "film": "YNi2", "fit": 1}, "method": "One abrupt interface between two stoichiometric slabs in vacuum, at 0 K, with the film strained to the substrate. Indices are on the axes of each space group's standard setting. Each crystal was relaxed beforehand in r²SCAN+rVV10 in VASP. The learned potential PET-MAD ranked its faces and endings, and with D3 chose the arrangement, and but for magnetic metals and some other magnets set the film's thinning and inner displacements and each slab's far face, which DFT holds as they are. r²SCAN+rVV10 in our DFT code (PAW, 480 eV, dipole correction) relaxed up to 6 Å on each side of the interface, and the same atoms of each slab alone, for up to three pairs of endings. The values are those of the pair with the highest work of separation less the cost of its two cuts, which is the potential's less what the bare slabs gain in DFT. Band edges are those of the unstrained bulk crystals in HSE06, plus any spin–orbit shift, lined up by the atoms' potentials in each slab's middle, and followed to the interface along any field there. The spin–orbit shifts of TlInSe₂ are HSE06's own, on that build. They're how far the whole zone's edges move, against the mean potential, when the coupling is turned on.", "check_against_measurements": {"summary": "The barriers were compared with published measurements on 249 pairs, whatever face was measured and with a pair's two barriers related by its measured gap, and were 0.45 eV off for electrons and 0.53 for holes (root mean square), with the largest misses on wide gaps. Their differences between two substrates under one metal beat predicting none, though for electrons only narrowly without the gaps of over 5 eV, but those between two metals on one substrate didn't: they were 0.44 eV off against 0.38, though 70% of those measured at 0.2 eV or more had the right sign. The works were compared with those of 62 pairs, mostly from liquid drops on ceramics or glass and then raised by 28% (the median by which the solid metals' calculated surface energies exceed their liquids' measured surface tensions), and were 0.76 J/m² too high on average, most of all on nitrides, SiC and diamond, and their differences were worse than predicting none (1.04 against 0.54 J/m²). The dipole is unchecked. Where two metals' barriers were calculated to differ by 0.65 eV or more, the measured difference was typically a third of that, so a ranking of metals is the calculation's, and may not hold in real contacts. The 25 electron barriers that were calculated at 0.6 eV or less, with 1.5 eV or more for holes, were 0.5 eV too low on average. About a fifth of the library was added after this comparison: most of its magnets, ordered alloys and semimetals, every crystal of over 24 atoms, and those with Pr, Nd or a noble gas. Eleven electron barriers with those metals, seven of them Cr's, were then 0.77 eV off, or 0.43 without Cr on BN, which was 2.2 eV too low. Three more were stopped unfinished.", "properties": {"electron barrier": {"bar": "missed, with an error in a change of substrate of 0.63 eV, against a bar of 0.40 and 1.31 for predicting no change", "least_change_taken_as_resolved": "0.65 eV"}, "hole barrier": {"bar": "missed, with an error in a change of substrate of 0.80 eV, against a bar of 0.40 and 1.71 for predicting no change", "least_change_taken_as_resolved": "0.8 eV"}}, "failed": {"a barrier's change between two metals on one substrate": "an error of 0.44 eV, against a bar of 0.40 and 0.38 for predicting no change", "work of separation": "an error in a change of 1.04 J/m², against a bar of 0.45 and 0.54 for predicting no change"}}, "known_limit": "Against measurements of liquid metals on crystals with a gap, this method's works of separation did worse than predicting no change. They are those of ideal, clean faces, and can be many times the measured ones, above all on diamond, SiC and nitrides.", "warnings": ["Nothing tests how far the two crystals would react in time, or whether this interface could be grown. Other faces, endings or oxygen contents can give very different values."], "caution": "Some of these results are doubtful; see the notes after them.", "substrate": {"formula": "TlInSe2", "space_group": "I4/mcm", "lattice_lengths_A": [8.07, 8.07, 6.866], "face": "(110)", "cells_in_the_ending": 1, "outer_planes_before_relaxing": "Tl, Se at 0.9 Å, In₂Se₂ at 2.9 Å (the cut goes through a plane of Tl₂, and leaves it partly filled, with Tl)", "on_the_relaxed_bare_face": "each element's outermost atom lies at a depth of 0.0 Å for Tl, 0.5 Å for Se and 2.4 Å for In", "hse06_gap_eV": 0.9, "r2scan_rvv10_gap_without_spin_orbit_coupling_eV": 0.93, "spin_orbit_coupling_included": true, "bare_ionisation_energy_eV": 4.58, "bare_electron_affinity_eV": 3.69}, "film": {"formula": "YNi2", "space_group": "Fd-3m", "lattice_lengths_A": [7.101, 7.101, 7.101], "face": "(100)", "cells_in_the_ending": 1, "outer_planes_before_relaxing": "Y, Ni₂ at 0.9 Å, Y at 1.8 Å, Ni₂ at 2.7 Å", "on_the_relaxed_bare_face": "each element's outermost atom lies at a depth of 0.0 Å for Y and 2.1 Å for Ni", "note": "The lattice lengths are the unstrained crystal's, and the bare levels the strained film's.", "bare_work_function_eV": 2.73}, "fit": "5 cells of YNi₂(100) on 3 of TlInSe₂(110), with [001] along [001], in 117.5 Å² and 201 atoms; the film is strained by −3.3% and −3.6% in the plane and +3.5% along its normal", "values": {"electron_barrier_eV": -0.07, "hole_barrier_eV": 0.97, "work_of_separation_J_per_m2": 2.18, "shortest_distance_across_A": 2.32, "interface_dipole_eV": -0.88}, "standard_errors": {"electron_barrier_eV": 0.07, "hole_barrier_eV": 0.07, "interface_dipole_eV": 0.07}, "definitions": {"electron_barrier_eV": "The substrate's conduction edge less the Fermi level.", "hole_barrier_eV": "The Fermi level less the substrate's valence edge.", "work_of_separation_J_per_m2": "The energy to part the interface into two relaxed slabs, with the film still strained.", "shortest_distance_across_A": "The shortest distance between an atom of the substrate and one of the film.", "interface_dipole_eV": "How far joining raises the film's levels against the substrate's, from where a common vacuum level puts them.", "standard_errors": "Rough allowances for tied endings, a field in a slab, charge in r²SCAN's bands or a semimetal's gap on the k-mesh. They aren't statistical, and leave out the method's own error."}, "search": ["the learned potential PET-MAD, with D3's dispersion, relaxed 32 placings of 2 pairs of endings, and has a work of separation of 2.24 J/m² for this one", "TlInSe₂ ends, before relaxing and in one cell of its face, in Tl, Se at 0.9 Å, In₂Se₂ at 2.9 Å (the cut goes through a plane of Tl₂, and leaves it partly filled, with Tl)", "YNi₂ ends, before relaxing and in one cell of its face, in Y, Ni₂ at 0.9 Å, Y at 1.8 Å, Ni₂ at 2.7 Å"], "other_endings": ["in the same DFT with YNi₂ ending in Ni₂, Y at 0.9 Å, Ni₂ at 1.8 Å, Y at 2.7 Å, which ranks 0.58 J/m² behind: electron barrier 0.28 eV, hole barrier 0.62 eV, dipole +0.03 eV and work of separation 1.59 J/m², with a bare work function of 3.99 eV for YNi₂ and Ni–Se nearest across (its joined cell's furthest atom, of Se, moved 2.44 Å; less sure, for a rearranged joined cell, a rearranged bare slab and the start of a reaction or of mixing)"], "bonding": "shortest distance across 2.32 Å (Ni–Se, the film's atom first); contacts within 1.17 times their covalent radii and 0.7 Å of both atoms' shortest: Ni–Se 3.4 per nm² at 2.32–2.54 Å, Ni–Tl 5.1 per nm² at 2.51–3.01 Å, Y–Se 13.6 per nm² at 2.72–3.00 Å, Y–Tl 1.7 per nm² at 3.11–3.17 Å, Y–In 1.7 per nm² at 3.29–3.45 Å", "structure": {"cell_A": [[3.54, 5.884, 0.0], [-16.439, 5.884, 0.0], [0.0, 0.0, 50.4]], "symbols": "Tl Se In In Se Se Se Tl Tl Se In In Se Se Se Tl Tl Se In In Se Se Se Tl Tl Se In In Se Se Se Tl Tl Se In In Se Se Se Tl Tl Se In In Se Se Se Tl Tl Se In In Se Se Se Tl Tl Se In In Se Se Se Tl Tl Se In In Se Se Se Tl Tl Se In In Se Se Se Tl Tl Se In In Se Se Se Tl Tl Se In In Se Se Se Tl Ni Ni Y Ni Ni Y Ni Ni Y Ni Ni Y Ni Ni Y Ni Ni Y Ni Ni Y Ni Ni Y Ni Ni Y Ni Ni Y Ni Ni Y Ni Ni Y Ni Ni Y Ni Ni Y Ni Ni Y Ni Ni Y Ni Ni Y Ni Ni Y Ni Ni Y Ni Ni Y Ni Ni Y Ni Ni Y Ni Ni Y Ni Ni Y Ni Ni Y Ni Ni Y Ni Ni Y Ni Ni Y Ni Ni Y Ni Ni Y Ni Ni Y Ni Ni Y Ni Ni Y Ni Ni Y Ni Ni Y", "substrate_atoms": 96, "positions_from_the_learned_potential_A": [[-10.68, 4.36, 7.62], [-5.56, 7.35, 8.13], [-6.53, 5.95, 10.1], [-11.27, 8.75, 10.1], [-12.18, 11.23, 10.13], [-8.74, 9.35, 10.14], [-5.57, 7.35, 12.1], [-8.89, 7.35, 13.0], [-10.66, 4.41, 13.0], [-10.45, 10.3, 13.87], [-11.34, 8.83, 15.85], [-6.45, 5.88, 15.85], [-7.26, 8.38, 15.85], [-3.87, 6.33, 15.85], [-10.45, 10.3, 17.83], [-10.66, 4.41, 18.7], [-8.89, 7.35, 18.7], [-5.56, 7.35, 19.57], [-6.45, 5.88, 21.56], [-4.68, 8.83, 21.56], [-12.15, 11.32, 21.56], [-8.76, 9.27, 21.56], [-5.56, 7.35, 23.54], [-8.89, 7.35, 24.41], [-10.66, 4.41, 24.41], [-10.41, 10.56, 25.46], [-11.07, 7.95, 26.53], [-6.5, 6.38, 27.19], [-7.93, 8.47, 27.51], [-3.93, 6.52, 27.02], [-11.27, 8.98, 30.35], [-9.56, 3.47, 29.93], [-13.8, 10.24, 7.62], [-12.22, 7.35, 8.13], [-13.19, 5.95, 10.1], [-1.49, 2.87, 10.1], [-2.4, 5.35, 10.13], [1.04, 3.47, 10.14], [-12.23, 7.35, 12.1], [0.88, 1.47, 13.0], [-13.78, 10.3, 13.0], [-0.68, 4.41, 13.87], [-1.56, 2.94, 15.85], [-13.11, 5.88, 15.85], [-13.92, 8.38, 15.85], [-10.53, 6.33, 15.85], [-0.68, 4.41, 17.83], [2.65, 4.41, 18.7], [0.88, 1.47, 18.7], [-12.22, 7.35, 19.57], [-13.11, 5.88, 21.56], [-11.34, 8.83, 21.56], [-2.37, 5.43, 21.56], [1.02, 3.39, 21.56], [-12.22, 7.35, 23.54], [-15.55, 7.35, 24.41], [2.65, 4.41, 24.41], [-0.61, 4.12, 25.46], [-0.3, 2.94, 27.77], [-14.15, 5.87, 27.74], [-13.68, 8.54, 27.21], [-10.79, 5.82, 28.82], [-0.22, 5.67, 30.19], [-15.49, 7.25, 30.06], [-4.02, 4.36, 7.62], [-2.44, 1.46, 8.13], [0.13, 5.95, 10.1], [-4.61, 8.75, 10.1], [-9.06, 5.35, 10.13], [-5.62, 3.47, 10.14], [-2.45, 1.46, 12.1], [-2.24, 7.35, 13.0], [-4.0, 4.41, 13.0], [-7.33, 4.41, 13.87], [-4.68, 8.83, 15.85], [0.21, 5.88, 15.85], [-4.14, 2.49, 15.85], [-0.75, 0.45, 15.85], [-7.33, 4.41, 17.83], [-4.0, 4.41, 18.7], [-2.24, 7.35, 18.7], [-2.44, 1.47, 19.57], [0.21, 5.88, 21.56], [-1.56, 2.94, 21.56], [-9.03, 5.43, 21.56], [-5.64, 3.39, 21.56], [-2.44, 1.47, 23.54], [-2.24, 7.35, 24.41], [-4.0, 4.41, 24.41], [-7.37, 4.48, 25.69], [-7.57, 3.13, 27.92], [-0.17, 6.62, 26.74], [-3.0, 3.43, 28.38], [2.59, 6.18, 27.25], [-6.32, 5.74, 29.92], [-5.45, 2.86, 29.93], [-10.34, 10.58, 42.78], [-11.54, 5.29, 42.78], [-10.95, 7.94, 42.55], [-8.88, 9.67, 41.12], [-13.01, 6.2, 41.12], [-11.53, 10.29, 40.35], [-7.41, 8.82, 39.36], [-9.79, 8.23, 39.36], [-12.72, 4.99, 38.47], [-15.36, 5.58, 37.55], [-11.24, 9.11, 37.54], [-8.59, 8.53, 36.63], [-10.36, 10.6, 35.72], [-11.51, 5.28, 35.74], [-10.93, 7.96, 34.79], [-8.88, 9.76, 33.91], [-12.93, 6.15, 33.94], [-11.8, 10.31, 32.81], [-7.52, 8.97, 32.08], [-9.79, 8.4, 32.18], [-12.77, 5.21, 30.68], [-3.31, 2.35, 42.78], [-0.97, 2.93, 42.78], [-0.38, 5.58, 42.55], [-1.85, 1.44, 41.12], [-2.44, 3.84, 41.12], [-4.5, 2.05, 40.35], [-0.38, 0.58, 39.36], [0.78, 5.87, 39.36], [-2.15, 2.64, 38.47], [-4.79, 3.23, 37.55], [-0.67, 6.76, 37.54], [1.95, 6.18, 36.64], [-3.36, 2.34, 35.71], [-0.99, 2.93, 35.75], [-0.39, 5.5, 34.76], [-1.88, 1.49, 33.93], [-2.4, 3.73, 33.88], [-4.83, 1.86, 32.8], [-0.43, 0.64, 32.19], [0.85, 5.94, 32.21], [-2.14, 2.42, 30.81], [1.39, 3.52, 42.78], [-12.71, 9.99, 42.78], [-15.65, 6.76, 42.55], [-13.58, 8.5, 41.12], [2.26, 5.02, 41.12], [0.21, 3.23, 40.35], [-12.11, 7.64, 39.36], [-14.49, 7.05, 39.36], [-13.88, 9.7, 38.47], [-0.08, 4.4, 37.55], [0.5, 2.05, 37.54], [-13.28, 7.33, 36.64], [1.37, 3.53, 35.75], [-12.69, 10.02, 35.75], [-15.68, 6.83, 34.8], [-13.56, 8.51, 34.03], [2.26, 5.03, 34.01], [0.64, 3.32, 32.59], [-12.13, 7.59, 32.18], [-14.37, 6.96, 32.3], [2.56, 4.43, 29.43], [-9.18, 5.88, 42.78], [-6.84, 6.46, 42.78], [-6.24, 9.11, 42.55], [-7.71, 4.97, 41.12], [-8.31, 7.37, 41.12], [-10.37, 5.58, 40.35], [-6.24, 4.11, 39.36], [-8.62, 3.52, 39.36], [-8.01, 6.17, 38.47], [-10.66, 6.76, 37.55], [-10.07, 4.4, 37.54], [-7.42, 3.82, 36.63], [-9.19, 5.89, 35.72], [-6.83, 6.49, 35.72], [-6.26, 9.08, 34.77], [-7.69, 5.03, 33.98], [-8.29, 7.38, 33.87], [-10.19, 5.64, 32.83], [-6.32, 4.13, 32.2], [-8.6, 3.52, 32.32], [-8.76, 7.31, 29.91], [-4.47, 7.05, 42.78], [-2.14, 7.64, 42.78], [-5.08, 4.41, 42.55], [-3.01, 6.14, 41.12], [-7.15, 2.67, 41.12], [-5.66, 6.76, 40.35], [-1.54, 5.29, 39.36], [-3.92, 4.7, 39.36], [-3.31, 7.35, 38.47], [-5.95, 7.93, 37.55], [-5.37, 5.58, 37.54], [-2.75, 4.99, 36.62], [-4.5, 7.03, 35.71], [-2.14, 7.6, 35.71], [-5.08, 4.4, 34.72], [-3.11, 6.08, 33.86], [-7.18, 2.61, 33.97], [-5.73, 6.79, 32.54], [-1.58, 5.03, 32.05], [-3.87, 4.43, 32.13], [-3.31, 5.77, 29.8]], "relaxed_positions_A": [[-10.68, 4.36, 7.62], [-5.56, 7.35, 8.13], [-6.53, 5.95, 10.1], [-11.27, 8.75, 10.1], [-12.18, 11.23, 10.13], [-8.74, 9.35, 10.14], [-5.57, 7.35, 12.1], [-8.89, 7.35, 13.0], [-10.66, 4.41, 13.0], [-10.45, 10.3, 13.87], [-11.34, 8.83, 15.85], [-6.45, 5.88, 15.85], [-7.26, 8.38, 15.85], [-3.87, 6.33, 15.85], [-10.45, 10.3, 17.83], [-10.66, 4.41, 18.7], [-8.89, 7.35, 18.7], [-5.56, 7.35, 19.57], [-6.45, 5.88, 21.56], [-4.68, 8.83, 21.56], [-12.15, 11.32, 21.56], [-8.76, 9.27, 21.56], [-5.56, 7.35, 23.54], [-8.89, 7.35, 24.41], [-10.66, 4.41, 24.41], [-10.43, 10.5, 25.4], [-11.17, 7.9, 26.43], [-6.34, 6.37, 26.96], [-7.83, 8.41, 27.29], [-3.77, 6.53, 26.99], [-11.15, 8.85, 30.27], [-9.53, 3.41, 29.94], [-13.8, 10.24, 7.62], [-12.22, 7.35, 8.13], [-13.19, 5.95, 10.1], [-1.49, 2.87, 10.1], [-2.4, 5.35, 10.13], [1.04, 3.47, 10.14], [-12.23, 7.35, 12.1], [0.88, 1.47, 13.0], [-13.78, 10.3, 13.0], [-0.68, 4.41, 13.87], [-1.56, 2.94, 15.85], [-13.11, 5.88, 15.85], [-13.92, 8.38, 15.85], [-10.53, 6.33, 15.85], [-0.68, 4.41, 17.83], [2.65, 4.41, 18.7], [0.88, 1.47, 18.7], [-12.22, 7.35, 19.57], [-13.11, 5.88, 21.56], [-11.34, 8.83, 21.56], [-2.37, 5.43, 21.56], [1.02, 3.39, 21.56], [-12.22, 7.35, 23.54], [-15.55, 7.35, 24.41], [2.65, 4.41, 24.41], [-0.6, 4.21, 25.39], [-0.19, 3.19, 27.78], [-14.19, 5.81, 27.69], [-13.73, 8.52, 27.19], [-10.79, 5.68, 28.63], [-0.32, 5.83, 30.2], [-15.3, 7.26, 30.12], [-4.02, 4.36, 7.62], [-2.44, 1.46, 8.13], [0.13, 5.95, 10.1], [-4.61, 8.75, 10.1], [-9.06, 5.35, 10.13], [-5.62, 3.47, 10.14], [-2.45, 1.46, 12.1], [-2.24, 7.35, 13.0], [-4.0, 4.41, 13.0], [-7.33, 4.41, 13.87], [-4.68, 8.83, 15.85], [0.21, 5.88, 15.85], [-4.14, 2.49, 15.85], [-0.75, 0.45, 15.85], [-7.33, 4.41, 17.83], [-4.0, 4.41, 18.7], [-2.24, 7.35, 18.7], [-2.44, 1.47, 19.57], [0.21, 5.88, 21.56], [-1.56, 2.94, 21.56], [-9.03, 5.43, 21.56], [-5.64, 3.39, 21.56], [-2.44, 1.47, 23.54], [-2.24, 7.35, 24.41], [-4.0, 4.41, 24.41], [-7.28, 4.41, 25.61], [-7.59, 3.13, 27.9], [0.04, 6.75, 26.52], [-3.02, 3.43, 28.34], [2.69, 6.31, 27.48], [-6.26, 5.82, 29.67], [-5.45, 2.96, 29.92], [-10.21, 10.32, 42.78], [-11.42, 5.03, 42.78], [-10.82, 7.67, 42.55], [-8.75, 9.41, 41.12], [-12.89, 5.94, 41.12], [-11.4, 10.03, 40.35], [-7.28, 8.56, 39.36], [-9.66, 7.97, 39.36], [-12.59, 4.73, 38.47], [-15.23, 5.32, 37.55], [-11.11, 8.85, 37.55], [-8.47, 8.27, 36.63], [-10.22, 10.34, 35.71], [-11.38, 5.03, 35.71], [-10.78, 7.72, 34.74], [-8.76, 9.5, 33.88], [-12.78, 5.88, 33.91], [-11.63, 10.07, 32.74], [-7.43, 8.75, 32.03], [-9.67, 8.1, 32.13], [-12.71, 5.13, 30.55], [-3.18, 2.09, 42.78], [-0.84, 2.67, 42.78], [-0.25, 5.32, 42.55], [-1.72, 1.18, 41.12], [-2.31, 3.58, 41.12], [-4.37, 1.79, 40.35], [-0.25, 0.32, 39.36], [0.91, 5.61, 39.36], [-2.02, 2.38, 38.47], [-4.66, 2.97, 37.55], [-0.54, 6.5, 37.55], [2.07, 5.92, 36.61], [-3.22, 2.08, 35.67], [-0.85, 2.67, 35.69], [-0.28, 5.29, 34.71], [-1.77, 1.23, 33.83], [-2.27, 3.46, 33.79], [-4.66, 1.61, 32.68], [-0.33, 0.37, 32.1], [1.0, 5.58, 32.09], [-2.03, 2.27, 30.66], [1.52, 3.26, 42.78], [-12.58, 9.73, 42.78], [-15.52, 6.5, 42.55], [-13.45, 8.24, 41.12], [2.39, 4.76, 41.12], [0.33, 2.97, 40.35], [-11.98, 7.38, 39.36], [-14.36, 6.79, 39.36], [-13.75, 9.44, 38.47], [0.04, 4.14, 37.55], [0.63, 1.79, 37.55], [-13.14, 7.09, 36.62], [1.5, 3.27, 35.72], [-12.57, 9.77, 35.74], [-15.54, 6.51, 34.8], [-13.42, 8.26, 33.99], [2.39, 4.75, 33.93], [0.6, 3.01, 32.71], [-11.97, 7.35, 32.15], [-14.24, 6.73, 32.32], [2.51, 4.4, 29.55], [-9.05, 5.62, 42.78], [-6.71, 6.2, 42.78], [-6.12, 8.85, 42.55], [-7.59, 4.71, 41.12], [-8.18, 7.11, 41.12], [-10.24, 5.32, 40.35], [-6.12, 3.85, 39.36], [-8.5, 3.26, 39.36], [-7.89, 5.91, 38.47], [-10.53, 6.5, 37.55], [-9.95, 4.14, 37.55], [-7.3, 3.56, 36.6], [-9.07, 5.63, 35.7], [-6.72, 6.22, 35.71], [-6.14, 8.78, 34.73], [-7.58, 4.74, 33.97], [-8.16, 7.12, 33.82], [-10.06, 5.37, 32.75], [-6.17, 3.78, 32.29], [-8.46, 3.22, 32.3], [-8.77, 7.24, 29.69], [-4.35, 6.79, 42.78], [-2.01, 7.38, 42.78], [-4.95, 4.14, 42.55], [-2.88, 5.88, 41.12], [-7.02, 2.41, 41.12], [-5.53, 6.5, 40.35], [-1.41, 5.03, 39.36], [-3.79, 4.44, 39.36], [-3.18, 7.09, 38.47], [-5.82, 7.67, 37.55], [-5.24, 5.32, 37.55], [-2.61, 4.71, 36.6], [-4.36, 6.75, 35.73], [-2.0, 7.34, 35.69], [-4.93, 4.16, 34.68], [-2.98, 5.85, 33.81], [-7.08, 2.31, 33.97], [-5.74, 6.48, 32.4], [-1.48, 4.81, 32.02], [-3.79, 4.26, 32.06], [-3.26, 5.73, 29.78]], "largest_force_eV_per_A": 0.076}, "notes_on_the_results": {"warnings": ["TlInSe₂'s bare levels, and so the dipole, are those of its partly filled plane, and may be far from a real surface's. So may the line-up, where the crystals hardly bond.", "A negative barrier's size isn't reliable, since the edges were corrected after the charge had settled, and the k-mesh misses the band's extremum. It means that there is little or no barrier, and that the other is about the gap.", "The joined cell has rearranged, moving an atom of Tl in TlInSe₂ by 3.5 Å and an atom of Y in YNi₂ by 2.1 Å, and another search could end elsewhere.", "The crystals have begun to react or mix, and the values include that. These atoms have lost at least half of their shortest bonds to their own crystal, and are bonded to the other: 3 Se of TlInSe₂ (from In to Y), 2 Se of TlInSe₂ (from In to Ni), 1 In of TlInSe₂ (from Se to Y) and 3 Y of YNi₂ (from Ni to Se).", "Alone, the slab of TlInSe₂ has rearranged, moving an atom of Tl by 3.4 Å. Its bare levels are that slab's, and the work is measured against it.", "Alone, the slab of YNi₂ has rearranged, moving an atom of Y by 3.3 Å. Its bare levels are that slab's, and the work is measured against it.", "The comparison with measurements had no search of the whole zone, and took every spin–orbit shift from r²SCAN, so it doesn't test how the edges of TlInSe₂ are found here."]}, "run_times": ["structure search with the learned potential PET-MAD and D3 (201 atoms): 500 s on 16 vCPUs (Intel Xeon).", "r²SCAN+rVV10 potentials and edges of a bulk crystal in our DFT code (8 atoms): 6 s on 16 vCPUs (AMD EPYC).", "HSE06 band edges of a bulk crystal in our DFT code (8 atoms): 34 s on 16 vCPUs (Intel Xeon).", "r²SCAN+rVV10 relaxation of a slab in our DFT code, 2 runs (201 atoms): 1,022 to 3,556 s each on 60 vCPUs (AMD EPYC).", "r²SCAN+rVV10 single point of a slab in our DFT code, 2 runs (201 atoms): 457 to 462 s each on 60 vCPUs (AMD EPYC).", "r²SCAN+rVV10 relaxation of a slab in our DFT code, 3 runs (96 to 105 atoms): 272 to 672 s each on 16 vCPUs (AMD EPYC, Intel Xeon).", "r²SCAN+rVV10 single point of a slab in our DFT code, 3 runs (96 to 105 atoms): 156 to 187 s each on 16 vCPUs (AMD EPYC).", "HSE06 band edges of TlInSe₂, at listed points and over the zone, in our DFT code (8 atoms): 14 s on 16 vCPUs (AMD EPYC).", "HSE06 band edges of TlInSe₂ over the zone, without and with spin–orbit coupling, each started from r²SCAN, in our DFT code (8 atoms): 82 s on 16 vCPUs (Intel Xeon)."]}